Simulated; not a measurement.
{"capacitor": "A film of wurtzite AlN (0001), 8 cation planes thick, at the polar bulk's lattice, between O-ended RuO₂(101) electrodes, polarised upwards, with one N moved from the film's outermost layer into the electrode at the top face", "model": "It's a periodic stack at 0 K, which starts as one domain with abrupt, coherent interfaces, though the search may move their outermost anions. One slab of the electrode joins the film's top to the next image's bottom, which shorts the capacitor. The cell's area is 50.0 Å², each plane has 6 of the film's cations, and the electrodes are strained onto it. Unless a change is named, the film starts stoichiometric, in whole bilayers. Polarisation is counted from the flat, layered form's, so it points to the metal-polar face.", "method": "Plane-wave PAW DFT in VASP 6.6.1 at 520 eV, with 3 irreducible k-points, Gaussian smearing of 0.15 eV and no spin. For each face the learned potential PET-MAD proposed structures, from a basin-hopping search of the registry and the outermost atoms' places, at one orientation of the electrode. Where it found several low ones, they were ranked by three DFT steps each, in a film of 6 cation planes whose middle was held as in the bulk. The whole stack's atoms and its third cell vector were then relaxed in r²SCAN+rVV10, with PET-MAD proposing the steps. Every other method is a single point on that structure. In that relaxed stack PET-MAD tried 6 anions to take, 24 places for the atom and 87 starts in which it takes the site of one of the electrode's own non-metal atoms, which goes to the face. After three DFT steps its best starts had 7.32 eV, 6.08 eV and 0.00 eV over the one that was relaxed in r²SCAN+rVV10, as a neutral cell. The defect repeats every 50 Å² (2.0×10¹⁴ cm⁻²), with its nearest image 5.4 Å away. A defect can trade electrons with the electrodes, and a charged one is then a sheet of charge, which can cost more than a dilute one would. No atom enters or leaves the cell. Where atoms took each other's sites, the defect is given where it ended. The emptied site is carried with the cation planes beside it. The bands' shifts are those of the electrostatic potential at the cations. A barrier is the distance from the Fermi level to the film's band edge, extrapolated to its outermost cations along the straight line of the electrostatic potential at its middle's atoms, whose slope is the field. In a polar (001) fluorite that line is fitted with a tail from each face, which falls to 31% a plane, so its field is the one that the middle would have without the faces' distortions. r²SCAN+rVV10's edges are those of a crystal that repeats the film's middle, on a Γ-centred mesh and without spin–orbit coupling. A layer's offset is null where it lacks a fifth or more of the bulk's anions.", "known_errors": "These energies have no measured values to be checked against. Faces of nearly the same energy can have very different barriers, and the search can miss a lower one. Between HfO₂, Hf₀.₅Zr₀.₅O₂ and ZrO₂ on one electrode, beyond the usual shift between those films, 30% of the barriers differed by over 0.25 eV (14% of their mean), and the worst by 2.5 eV, which can reverse the change on switching. So such a difference may come from the face that was found, and not from the film or electrode.", "numerical_checks": "The relaxation took 5 DFT points, and left a largest force of 0.019 eV/Å. A single point with spin gave no converged result.", "doubts": ["Some of these results are doubtful; see the notes after them."], "the_film's_bulk": {"lattice": "stress-free", "atoms_in_its_cell": 4, "that_cell's_r²SCAN+rVV10_edges_A": [3.101, 3.101, 4.968], "angles_deg": [90.0, 90.0, 120.0], "gaps_eV": {"r²SCAN+rVV10": 4.93, "PBEsol": 4.22, "LDA": 4.32, "RPBE": 4.34, "TASK": 6.01, "HSE06": 5.67}, "the_polar_phase's_r²SCAN+rVV10_polarisation_across_the_film_uC_per_cm2": 135.2, "its_PBEsol_optical_permittivity": 4.7}, "the_electrodes": {"crystal": "rutile RuO₂", "face": "O-ended RuO₂(101)", "r²SCAN+rVV10_bulk_a_b_c_A": [4.474, 4.474, 3.113], "principal_strains_to_fit_the_film_percent": [4.0, -1.5], "atomic_planes": 12, "atoms_in_its_first_plane": {"O": 4}}, "an_exchange_of_atoms": "The moved N has taken the site of one of the electrode's O, which ended 0.0 Å from the emptied site, at a height of 16.6 Å. So the energy is that of this exchange, which can be several eV under that of a vacancy and an interstitial.", "energy_to_make_it_eV": {"r²SCAN+rVV10": -0.62, "PBEsol": -0.75, "LDA": -0.74, "RPBE": -0.75, "the_methods_agree_in_sign": "yes", "PBEsol_on_a_finer_k-mesh": -0.74}, "without_the_defect": {"outcome": "It stays polar, with 97% of the bulk's polarisation across its middle.", "r²SCAN+rVV10_barriers_at_the_bottom_and_top_eV": {"for_electrons": [4.13, 2.74], "for_holes": [0.76, 2.15]}, "r²SCAN+rVV10_upward_field_MV_per_cm": -8.0}, "r²SCAN+rVV10_surroundings": {"the_emptied_site": {"height_above_the_bottom_cation_plane_A": 16.63, "its_nearest_atoms_before_A": "Al 1.84; Al 1.85; Al 1.86; Al 1.86; O 2.65; O 2.85; N 2.95; N 2.96", "and_after_A": "O 0.03; Al 1.89; Al 1.91; Al 1.92; Al 1.96; O 2.58; O 2.78; N 2.93"}, "the_moved_or_added_atom": {"height_above_the_bottom_cation_plane_A": 21.6, "its_nearest_atoms_A": "Ru 1.87; Ru 1.89; Ru 1.91; O 2.45; O 2.71; O 2.72; O 2.74; O 2.77", "Bader_charge_e": -0.7, "depth_past_the_electrode's_first_plane_of_metal_A": 1.78}, "electrons_that_the_electrode's_own_atoms_gain_at_the_bottom_and_top_by_Bader": [-0.02, 1.61], "how_those_atoms_are_counted": "Some like atoms of neighbouring planes overlap in height. ", "cation_planes_from_the_bottom": {"height_A": [0.0, 2.49, 4.96, 7.43, 9.9, 12.37, 14.84, 17.37], "cations'_offset_above_their_layer's_anions_A": [1.12, 0.55, 0.55, 0.55, 0.55, 0.55, 0.55, 0.6], "that_offset_in_the_bulk_A": [0.59, 0.59, 0.59, 0.59, 0.59, 0.59, 0.59, 0.59], "states_at_the_Fermi_level_per_eV_and_cation": [0.0086, 0.00075, 8.6e-05, 1.4e-05, 3e-05, 0.00019, 0.0015, 0.015], "cations'_mean_Bader_charge_e": [2.42, 2.4, 2.4, 2.4, 2.4, 2.4, 2.4, 2.37], "that_offset_without_the_defect_A": [1.13, 0.56, 0.56, 0.56, 0.56, 0.56, 0.57, 0.57], "the_defect's_shift_of_the_bands_against_the_Fermi_level_eV": [-0.06, -0.12, -0.19, -0.26, -0.34, -0.41, -0.48, -0.56]}}, "r²SCAN+rVV10_structure": {"formula": "N48Al48O32Ru16", "cell_A": [[0.0, 5.371, 0.0], [-9.302, 0.0, 0.0], [-0.07, -0.722, 30.068]], "only_these_atoms_are_printed": "those within 4.5 Å of the defect", "the_emptied_site_x_y_z_A": [-1.55, 2.67, 16.63], "atoms_x_y_z_A": "N -7.78 0.89 14.24; N -0.01 3.58 14.27; N -4.66 0.92 14.29; N -1.58 0.88 14.32; N -3.12 3.61 14.32; Al -1.56 2.69 14.74; Al -7.76 2.67 14.84; Al -9.30 5.36 14.84; Al -3.15 0.02 14.91; Al -4.65 2.70 14.91; O -1.55 2.66 16.61; N -7.78 2.66 16.73; N -0.01 5.34 16.75; N -3.17 0.07 16.87; N -4.59 2.74 16.87; Al -6.25 3.62 17.30; Al -1.52 0.88 17.31; Al -7.71 0.88 17.36; Al -4.84 0.93 17.41; Al -3.01 3.63 17.42; Al -9.29 3.57 17.42; O -2.00 3.87 18.87; O -5.79 1.18 18.94; O -1.38 1.23 19.00; O -6.45 3.87 19.03; Ru -0.36 2.81 19.73; Ru -7.46 0.09 19.77; Ru -2.78 0.15 19.85; Ru -5.06 2.80 19.93; O -8.24 1.79 20.43; O -8.89 4.45 20.49; O -4.17 4.44 20.56; O -3.63 1.74 20.59; O -6.46 0.41 21.53; N -5.91 3.07 21.60; Ru -7.33 2.03 22.22; Ru -0.44 4.65 22.28; Ru -5.09 4.65 22.30; Ru -2.75 1.99 22.34; O -8.89 0.93 22.96; O -8.26 3.62 22.99; O -4.22 1.00 23.10; O -3.61 3.63 23.10; O -6.54 2.15 24.08; O -5.91 4.84 24.10; Ru -7.42 3.78 24.78; Ru -5.07 1.11 24.86; O -4.28 2.78 25.63"}, "notes_on_the_results": {"doubts": ["In the capacitor that it's compared with, the bottom electrode's plane 1, counted from the film, rearranged, with atoms 1.2 Å (rms) from its crystal's sites.", "In the capacitor that it's compared with, the bottom face reacted in the search and isn't abrupt, as the electrode took 2 of the film's N in each cell, against 6 of its cations in a plane.", "An atom of O ended 0.0 Å from the emptied site, so the vacancy has changed its form.", "Atoms near the defect ended up to 6.6 Å from their sites, so the energy includes their moving, and it may be spread over several sites."]}, "run_times": ["r²SCAN+rVV10 relaxation of the film's bulk crystal in VASP (4 atoms): 126 s on 32 vCPUs (AMD EPYC).", "r²SCAN+rVV10, PBEsol, LDA, RPBE, TASK band edges of the film's bulk crystal in VASP (4 atoms): 22 s on 32 vCPUs (AMD EPYC).", "HSE06 band edges of the film's bulk crystal in VASP (4 atoms): 49 s on 32 vCPUs (AMD EPYC).", "r²SCAN+rVV10 Berry phases and PBEsol optical permittivity of the film's bulk crystal in VASP (4 atoms): 206 s on 32 vCPUs (Intel Xeon).", "r²SCAN+rVV10 relaxation of an electrode's bulk crystal in VASP (6 atoms): 665 s on 16 vCPUs (AMD EPYC).", "search for an interface's structure with the learned potential PET-MAD, 2 runs (96 atoms): 323 to 462 s each on 32 vCPUs (AMD EPYC, Intel Xeon).", "first relaxation of a capacitor with the learned potential PET-MAD, 8 runs (120 to 144 atoms): 17 to 25 s each on 8 vCPUs (AMD EPYC, Intel Xeon).", "r²SCAN+rVV10 relaxation of a capacitor in VASP, with steps from PET-MAD, 12 runs (120 to 144 atoms): 629 to 2,674 s each on 32 vCPUs (AMD EPYC, Intel Xeon).", "search for a defect's site with the learned potential PET-MAD, 3 runs (144 atoms): 243 to 482 s each on 32 vCPUs (AMD EPYC, Intel Xeon).", "r²SCAN+rVV10 single point of a capacitor in VASP, with Bader charges by critic2, 2 runs (144 atoms): 381 to 507 s each on 32 vCPUs (AMD EPYC, Intel Xeon).", "PBEsol, LDA, RPBE single points of a capacitor in VASP, 2 runs (144 atoms): 529 to 682 s each on 32 vCPUs (AMD EPYC, Intel Xeon).", "PBEsol single point of a capacitor in VASP, 2 runs (144 atoms): 562 to 570 s each on 32 vCPUs (Intel Xeon).", "r²SCAN+rVV10 single point of a capacitor with spin in VASP, 2 runs (144 atoms): 1,394 to 2,084 s each on 32 vCPUs (AMD EPYC).", "r²SCAN+rVV10 single point of a capacitor with spin in VASP, with no result: 6,826 s on 32 vCPUs (AMD EPYC).", "tighter r²SCAN+rVV10 single point of a capacitor with spin in VASP (144 atoms): 5,768 s on 32 vCPUs (Intel Xeon).", "TASK single point of a capacitor in VASP (144 atoms): 608 s on 32 vCPUs (AMD EPYC).", "r²SCAN+rVV10 band edges and Berry phase of a crystal that repeats the film's middle in VASP (4 atoms): 44 s on 32 vCPUs (AMD EPYC)."]}